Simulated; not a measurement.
{"formula": "RaZnO2", "space_group": "P3_121", "property": "Bader charges", "method": {"name": "r²SCAN, with Bader's analysis of the density", "program": "our DFT code", "known_error": "In our tests on over 100 crystals, our DFT code's and VASP's mean charges of an element differed by 0.01 e in the median, and by about 0.3 e at most, in perchlorates, where our DFT code's match a calculation with all the electrons."}, "notes": ["A Bader charge is not an oxidation state: in a salt it's usually smaller, and in an alloy it also counts how the atoms share the space.", "Our own script averages the atoms' charges, and gives any maximum of the density on a bond between two like atoms of a non-metal or metalloid to those atoms.", "The values leave out spin–orbit coupling.", "The remaining notes are on the crystal's structure and ground state.", "Nearly all the compounds of Ra from which the hull is built are copies of like elements' compounds, so a missing competing phase is likelier than usual.", "The gap of an oxide of Zn, Cd, In or tetravalent Sn in r²SCAN is often half the real one."], "structure": {"cell": {"a": 5.984, "c": 6.864}, "sites": [["Ra", "3a", 0.3461, 0, "1/3"], ["Zn", "3b", 0.4202, 0, "5/6"], ["O", "6c", 0.1409, 0.7108, 0.9649]], "relaxed_in": "r²SCAN", "starting_structure": "a guess, made by putting other elements into another crystal's structure, with its cell estimated from like compounds, by learned potentials and a fit to DFT's volumes"}, "values": {"mean_charges_e": {"Ra": 1.58, "Zn": 1.21, "O": -1.39}, "mean_basin_volumes_Å3": {"Ra": 28.1, "Zn": 11.5, "O": 15.7}}, "ground_state": {"method": "r²SCAN", "program": "our DFT code", "energy_above_hull_meV_per_atom": 0, "magnetic_order": "none"}, "run_times": {"this_property": ["Our DFT code, r²SCAN single point with Bader charges (12 atoms, 243 k-points): 37 s on 4 vCPUs (Intel Xeon)."]}}